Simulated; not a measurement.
{"formula": "Zr2MnIr", "space_group": "P4/mmm", "property": "magnetic ordering temperature, exchange couplings and magnons", "method": {"name": "r²SCAN linear response, with a classical Monte Carlo", "program": "The DFT code and UppASD 6.0.2"}, "notes": ["The spins are turned slightly, with all the electrons free to relax, and the energy is mapped on E = −Σ J e·e over pairs of unit vectors, so a positive J favours parallel spins.", "The Curie–Weiss temperature is much rougher than an ordering temperature, and can have the wrong sign where couplings compete.", "A coupling's neighbours are the number of such pairs that an atom of its first site has, on average.", "The values leave out spin–orbit coupling.", "The remaining notes are on the crystal's structure and ground state.", "r²SCAN can give a metal moments that are too large, or that the real one lacks, and can choose the wrong order."], "caution": "Some of these results are doubtful; see the notes after them.", "structure": {"cell": {"a": 3.197, "c": 7.104}, "sites": [["Zr", "2g", 0, 0, 0.2566], ["Mn", "1c", 0.5, 0.5, 0], ["Ir", "1d", 0.5, 0.5, 0.5]], "relaxed_in": "r²SCAN", "starting_structure": "a guess, made by putting other elements into a known structure and scaling its cell"}, "values": {"neel_temperature_K": 1130, "mean_field_temperature_K": 1500, "curie_weiss_temperature_K": 1250, "model_keeps_the_order": true, "magnon_bandwidth_meV": 556, "fastest_magnon_speed_km_per_s": 52, "slowest_magnon_speed_km_per_s": 39, "mean_spins_with_what_they_induce_μB": {"Mn": 2.02}, "chief_couplings": [{"pair": "Mn–Mn", "distance_Å": 3.2, "neighbours": 4, "spins": "parallel", "J_meV": 63.5}, {"pair": "Mn–Mn", "distance_Å": 4.52, "neighbours": 4, "spins": "parallel", "J_meV": 10.0}, {"pair": "Mn–Mn", "distance_Å": 6.39, "neighbours": 4, "spins": "parallel", "J_meV": 11.8}, {"pair": "Mn–Mn", "distance_Å": 7.15, "neighbours": 8, "spins": "parallel", "J_meV": 1.2}, {"pair": "Mn–Mn", "distance_Å": 7.79, "neighbours": 8, "spins": "opposed", "J_meV": -1.2}]}, "ground_state": {"method": "r²SCAN", "program": "dft", "energy_above_hull_meV_per_atom": 131, "magnetic_order": "antiferromagnetic", "kind_of_order_is_decided_in_this_method": null}, "notes_on_the_results": {"notes": ["With all its spins parallel, the crystal lies 4.1 meV per spin above this order in r²SCAN, which is far less than in the model. So its spins don't follow the model, and none of these values can be relied on.", "In this calculation it is a metal. The moment on Zr (0.57 μB) counts as induced, and not as a spin. Induced moments are by Hirshfeld's partitioning.", "All of one atom's couplings add up to: Mn +388 meV. In such a sum each counts as positive where it favours this order. The model fades them out between 12 and 24 Å, and each sum is of the faded ones, though the chief couplings are given whole. In the model, parallel spins lie 32 meV per spin above this order, with the structure held.", "In the model this order is stable against every small turn, so no spiral, canting or other order lies lower.", "The magnons are from linear spin-wave theory without anisotropy. The higher magnons would be broadened by the electrons' spin flips.", "The response is on a k-mesh of 648 points, with a smearing of 0.1 eV.", "A metal's distant couplings converge slowly. In our test on 142 metals of up to 16 atoms, by the force theorem, a k-mesh 1.5 times as fine, with the couplings faded out by 36 Å, changed the mean-field temperature by a median 1%. It changed those stiffnesses and magnon speeds that we would give as values by a median 3%, and one in ten by over 14%, and it reversed the order's stability against small turns in 9 of the metals.", "The remaining notes are on the crystal's structure and ground state.", "Whether the kind of order is decided isn't given, since it didn't pass our checks.", "Against the structure on which the magnetic orders were first compared, the lowest one's relaxation strains the crystal by up to 5.1%."]}, "run_times": {"this_property": ["r²SCAN single point (8 atoms, 98 k-points, spin-polarised, light settings): 8 s on 4 vCPUs (AMD EPYC).", "r²SCAN single point with exchange couplings (8 atoms, 648 k-points, spin-polarised): 12 min on 8 vCPUs (Intel Xeon).", "UppASD, classical Heisenberg Monte Carlo temperature scan with the model's ground state and spin waves (2 spins and 798 couplings per cell, supercells of some thousands of spins): 7.1 min on 2 vCPUs (AMD EPYC).", "Together these used 1.8 vCPU-hours."]}}